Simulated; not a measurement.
{"formula": "FrYTe2", "space_group": "R-3m", "property": "relaxed structure and formation energy", "method": {"name": "r²SCAN+rVV10", "program": "dft", "known_error": "On compounds with a large volume per atom in our tests, it missed measured formation enthalpies by 0.06 eV per atom and volumes by 1.7% on average."}, "notes": ["A learned potential took the relaxation's first steps, and DFT finished it. No distortion of lower symmetry was looked for, except any that an order of spins or orbitals brings, so the crystal may be unstable against one.", "The values with spin–orbit coupling rest on a further run, with no atom moved. All the others leave it out.", "The hull is built from a list of measured and predicted phases of these elements, in the same method. Most of those were relaxed by a learned potential and then loosely by DFT, which in a few left the potential's cell as it was.", "Nearly all the compounds of Fr from which the hull is built are copies of like elements' compounds, so a missing competing phase is likelier than usual.", "Francium has no stable isotope, so this crystal is radioactive.", "The gap in r²SCAN+rVV10 is typically 20 to 30% too narrow, by our tests.", "With spin–orbit coupling a gap in r²SCAN+rVV10 is usually too narrow, so it needn't be nearer the real one than the gap without."], "caution": "Some of these results are doubtful; see the notes after them.", "values": {"formation_energy_eV_per_atom": -1.631, "energy_above_hull_meV_per_atom": 0, "band_gap_eV": 1.56, "gap_is_direct": false, "least_direct_gap_eV": 2.02, "density_g_per_cm3": 5.92, "volume_Å3_per_atom": 39.76, "magnetic_order": "none", "formation_energy_with_spin_orbit_eV_per_atom": -1.627, "band_gap_with_spin_orbit_eV": 1.28, "least_direct_gap_with_spin_orbit_eV": 1.75, "dimensions_of_bonding": 3, "is_polar": false, "nearest_neighbours_Å": {"Y–Te": 3.11, "Fr–Te": 3.84}, "neighbours": {"Fr": "6 Te at 3.84 Å", "Y": "6 Te at 3.11 Å [YTe₆ octahedron, angles 87 to 93°]", "Te": "3 Y at 3.11 Å and 3 Fr at 3.84 Å"}, "lowest_mixture_of_other_formulas": [{"formula": "FrY3Te5", "space_group": "Pnma", "share_of_atoms": 0.75, "formation_energy_eV_per_atom": -1.68, "structure_is_by_analogy": true}, {"formula": "Fr2Te", "space_group": "Pnma", "share_of_atoms": 0.25, "formation_energy_eV_per_atom": -1.177, "structure_is_by_analogy": true}], "energy_above_that_mixture_meV_per_atom": -77}, "structure": {"cell": {"a": 4.51, "c": 27.083}, "sites": [["Fr", "3a", 0, 0, 0], ["Y", "3b", 0, 0, 0.5], ["Te", "6c", 0, 0, 0.2292]], "relaxed_in": "r²SCAN+rVV10", "before_relaxation": {"source": "a guess, made by putting other elements into another crystal's structure, with its cell estimated from like compounds, by learned potentials and a fit to DFT's volumes", "space_group": "R-3m", "cell": {"a": 4.597, "c": 26.777}, "sites": [["Fr", "3a", 0, 0, 0], ["Y", "3b", 0, 0, 0.5], ["Te", "6c", 0, 0, 0.2303]]}}, "notes_on_the_results": {"notes": ["Through its 6 Te, Y shares edges with 6 Y. That count leaves out Fr.", "The formation energy is relative to bcc Fr (a calculated form, as the solid has never been made), hcp Y (ferromagnetic in r²SCAN+rVV10, unlike the real metal; the moments lower that metal by about 40 meV per Y atom) and trigonal Te.", "Another structure of this formula, one built by analogy with a form of RbYTe₂, in space group P6_3/mmc, lies 2 meV per atom below the crystal, which counts as a tie, and has nearly the same volume.", "The relaxed crystal is itself among the listed phases, one built by analogy with a form of CsNdTe₂.", "No moments survive from a start with parallel spins.", "The band gap is indirect, from Γ to the zone-boundary point k = (0, 0.5, 1). The least direct gap lies at Γ. Here k is in the reciprocal axes of the conventional cell."]}, "run_times": {"relaxation_and_ground_state": ["The learned potential PET-MAD, first guess at the structure, which DFT may not use (4 atoms): 10 s on 4 vCPUs (AMD EPYC).", "r²SCAN+rVV10 single point, 2 runs (4 atoms): 18 s (49 k-points) and 36 s (50 k-points, spin-polarised) on 4 vCPUs (Intel Xeon).", "r²SCAN+rVV10 relaxation, 2 runs (4 atoms): 59 s (256 k-points, 5 steps) and 62 s (50 k-points, 6 steps) on 4 vCPUs (Intel Xeon).", "r²SCAN+rVV10 single point with band energies, 2 runs (4 atoms, 50 k-points): 15 s (bands at 13 k-points) and 20 s (bands at 48 k-points) on 4 vCPUs (Intel Xeon).", "r²SCAN+rVV10+SOC single point with band energies (4 atoms, 49 k-points, bands at 8 k-points): 44 s on 4 vCPUs (Intel Xeon).", "r²SCAN+rVV10+SOC single point with band energies (4 atoms, 49 k-points, with a search for the band edges over many further k-points): 23 s on 16 vCPUs (AMD EPYC).", "Together these used 24 vCPU-minutes."]}}